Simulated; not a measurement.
{"material": "Fm-3m ZrC(100) on F-43m ScPtSb(110)", "family": "metals on semiconductors and insulators", "design": {"substrate": "ScPtSb", "film": "ZrC", "fit": 1}, "method": "One abrupt interface between two stoichiometric slabs in vacuum, at 0 K, with the film strained to the substrate. Indices are on the axes of each space group's standard setting. Each crystal was relaxed beforehand in r²SCAN+rVV10 in VASP. The learned potential PET-MAD ranked its faces and endings, and with D3 chose the arrangement, and but for magnetic metals and some other magnets set the film's thinning and inner displacements and each slab's far face, which DFT holds as they are. r²SCAN+rVV10 in our DFT code (PAW, 480 eV, dipole correction) relaxed up to 6 Å on each side of the interface, and the same atoms of each slab alone, for up to three pairs of endings. The values are those of the pair with the highest work of separation less the cost of its two cuts, which is the potential's less what the bare slabs gain in DFT. Band edges are those of the unstrained bulk crystals in HSE06, plus any spin–orbit shift from r²SCAN in VASP, lined up by the atoms' potentials in each slab's middle, and followed to the interface along any field there.", "check_against_measurements": {"summary": "The barriers were compared with published measurements on 249 pairs, whatever face was measured and with a pair's two barriers related by its measured gap, and were 0.45 eV off for electrons and 0.53 for holes (root mean square), with the largest misses on wide gaps. Their differences between two substrates under one metal beat predicting none, though for electrons only narrowly without the gaps of over 5 eV, but those between two metals on one substrate didn't: they were 0.44 eV off against 0.38, though 70% of those measured at 0.2 eV or more had the right sign. The works were compared with those of 62 pairs, mostly from liquid drops on ceramics or glass and then raised by 28% (the median by which the solid metals' calculated surface energies exceed their liquids' measured surface tensions), and were 0.76 J/m² too high on average, most of all on nitrides, SiC and diamond, and their differences were worse than predicting none (1.04 against 0.54 J/m²). The dipole is unchecked. Where two metals' barriers were calculated to differ by 0.65 eV or more, the measured difference was typically a third of that, so a ranking of metals is the calculation's, and may not hold in real contacts. The 25 electron barriers that were calculated at 0.6 eV or less, with 1.5 eV or more for holes, were 0.5 eV too low on average. About a fifth of the library was added after this comparison: most of its magnets, ordered alloys and semimetals, every crystal of over 24 atoms, and those with Pr, Nd or a noble gas. Eleven electron barriers with those metals, seven of them Cr's, were then 0.77 eV off, or 0.43 without Cr on BN, which was 2.2 eV too low. Three more were stopped unfinished.", "properties": {"electron barrier": {"bar": "missed, with an error in a change of substrate of 0.63 eV, against a bar of 0.40 and 1.31 for predicting no change", "least_change_taken_as_resolved": "0.65 eV"}, "hole barrier": {"bar": "missed, with an error in a change of substrate of 0.80 eV, against a bar of 0.40 and 1.71 for predicting no change", "least_change_taken_as_resolved": "0.8 eV"}}, "failed": {"a barrier's change between two metals on one substrate": "an error of 0.44 eV, against a bar of 0.40 and 0.38 for predicting no change", "work of separation": "an error in a change of 1.04 J/m², against a bar of 0.45 and 0.54 for predicting no change"}}, "warnings": ["Nothing tests how far the two crystals would react in time, or whether this interface could be grown. Other faces, endings or oxygen contents can give very different values."], "caution": "Some of these results are doubtful; see the notes after them.", "substrate": {"formula": "ScPtSb", "space_group": "F-43m", "lattice_lengths_A": [6.338, 6.338, 6.338], "face": "(110)", "cells_in_the_ending": 1, "outer_planes_before_relaxing": "ScPtSb, ScPtSb at 2.2 Å", "on_the_relaxed_bare_face": "each element's outermost atom lies at a depth of 0.0 Å for Sb, 0.3 Å for Sc and 0.4 Å for Pt", "hse06_gap_eV": 0.78, "r2scan_rvv10_gap_without_spin_orbit_coupling_eV": 0.75, "spin_orbit_coupling_included": true, "bare_ionisation_energy_eV": 4.01, "bare_electron_affinity_eV": 3.23}, "film": {"formula": "ZrC", "space_group": "Fm-3m", "lattice_lengths_A": [4.705, 4.705, 4.705], "face": "(100)", "cells_in_the_ending": 1, "outer_planes_before_relaxing": "ZrC, ZrC at 2.4 Å", "on_the_relaxed_bare_face": "each element's outermost atom lies at a depth of 0.0 Å for C and 0.1 Å for Zr", "note": "The lattice lengths are the unstrained crystal's, and the bare levels the strained film's.", "bare_work_function_eV": 4.08}, "fit": "8 cells of ZrC(100) on 3 of ScPtSb(110), with [011] along [001], in 85.2 Å² and 170 atoms; the film is strained by +1.0% and −4.8% in the plane and +0.8% along its normal", "values": {"electron_barrier_eV": 0.69, "hole_barrier_eV": 0.09, "work_of_separation_J_per_m2": 1.52, "shortest_distance_across_A": 2.3, "interface_dipole_eV": 0.16}, "standard_errors": {}, "definitions": {"electron_barrier_eV": "The substrate's conduction edge less the Fermi level.", "hole_barrier_eV": "The Fermi level less the substrate's valence edge.", "work_of_separation_J_per_m2": "The energy to part the interface into two relaxed slabs, with the film still strained.", "shortest_distance_across_A": "The shortest distance between an atom of the substrate and one of the film.", "interface_dipole_eV": "How far joining raises the film's levels against the substrate's, from where a common vacuum level puts them."}, "search": ["the learned potential PET-MAD, with D3's dispersion, relaxed 32 placings, and has a work of separation of 1.82 J/m² for this one", "ScPtSb ends, before relaxing and in one cell of its face, in ScPtSb, ScPtSb at 2.2 Å", "ZrC ends, before relaxing and in one cell of its face, in ZrC, ZrC at 2.4 Å"], "other_endings": [], "bonding": "shortest distance across 2.30 Å (C–Sc, the film's atom first); contacts within 1.17 times their covalent radii and 0.7 Å of both atoms' shortest: C–Sc 4.7 per nm² at 2.30–2.79 Å, C–Sb 2.3 per nm² at 2.39 Å, Zr–Pt 3.5 per nm² at 2.85–2.93 Å, Zr–Sc 2.3 per nm² at 3.05–3.14 Å, Zr–Sb 2.3 per nm² at 3.06–3.14 Å", "structure": {"cell_A": [[0.0, 6.338, 0.0], [-13.446, 0.0, 0.0], [0.0, 0.0, 46.08]], "symbols": "Sc Pt Sb Sc Pt Sb Sc Pt Sb Sc Pt Sb Sc Pt Sb Sc Pt Sb Sc Pt Sb Sc Pt Sb Sc Pt Sb Sc Pt Sb Sc Pt Sb Sc Pt Sb Sc Pt Sb Sc Pt Sb Sc Pt Sb Sc Pt Sb Sc Pt Sb Sc Pt Sb Sc Pt Sb Sc Pt Sb Sc Pt Sb Sc Pt Sb Sc Pt Sb Sc Pt Sb Sc Pt Sb Sc Pt Sb Sc Pt Sb Sc Pt Sb Sc Pt Sb Sc Pt Sb Zr C Zr C Zr C Zr C Zr C Zr C Zr C Zr C Zr C Zr C Zr C Zr C Zr C Zr C Zr C Zr C Zr C Zr C Zr C Zr C Zr C Zr C Zr C Zr C Zr C Zr C Zr C Zr C Zr C Zr C Zr C Zr C Zr C Zr C Zr C Zr C Zr C Zr C Zr C Zr C", "substrate_atoms": 90, "positions_from_the_learned_potential_A": [[-6.72, 3.08, 7.17], [-8.96, 1.5, 7.26], [-6.72, 6.24, 6.89], [-8.96, 6.32, 9.31], [-6.73, 4.74, 9.32], [-8.96, 3.18, 9.32], [-6.72, 3.17, 11.56], [-8.96, 1.58, 11.56], [-6.72, 0.0, 11.56], [-8.96, 0.0, 13.8], [-6.72, 4.75, 13.8], [-8.96, 3.17, 13.8], [-6.72, 3.17, 16.04], [-8.96, 1.58, 16.04], [-6.72, 0.0, 16.04], [-8.96, 0.0, 18.28], [-6.72, 4.75, 18.28], [-8.96, 3.17, 18.28], [-6.72, 3.17, 20.52], [-8.96, 1.58, 20.52], [-6.72, 0.0, 20.52], [-8.95, 6.34, 22.76], [-6.73, 4.76, 22.77], [-8.95, 3.17, 22.76], [-6.72, 3.16, 25.0], [-8.95, 1.56, 25.0], [-6.73, 6.32, 25.03], [-9.07, 6.2, 27.29], [-6.71, 4.71, 27.15], [-9.04, 3.05, 27.43], [-2.24, 3.08, 7.17], [-4.48, 1.5, 7.26], [-2.24, 6.24, 6.89], [-4.48, 6.32, 9.31], [-2.24, 4.74, 9.32], [-4.48, 3.18, 9.32], [-2.24, 3.17, 11.56], [-4.48, 1.58, 11.56], [-2.24, 0.0, 11.56], [-4.48, 0.0, 13.8], [-2.24, 4.75, 13.8], [-4.48, 3.17, 13.8], [-2.24, 3.17, 16.04], [-4.48, 1.58, 16.04], [-2.24, 0.0, 16.04], [-4.48, 0.0, 18.28], [-2.24, 4.75, 18.28], [-4.48, 3.17, 18.28], [-2.24, 3.17, 20.52], [-4.48, 1.58, 20.52], [-2.24, 0.0, 20.52], [-4.48, 6.32, 22.75], [-2.24, 4.76, 22.77], [-4.48, 3.17, 22.75], [-2.23, 3.16, 25.0], [-4.48, 1.53, 24.92], [-2.23, 6.33, 25.02], [-4.47, 6.27, 27.22], [-2.25, 4.71, 27.14], [-4.47, 3.04, 27.18], [-11.2, 3.08, 7.17], [-13.44, 1.5, 7.26], [-11.2, 6.24, 6.89], [-13.44, 6.32, 9.31], [-11.21, 4.74, 9.32], [-13.45, 3.18, 9.32], [-11.2, 3.17, 11.56], [0.0, 1.58, 11.56], [-11.2, 0.0, 11.56], [0.0, 0.0, 13.8], [-11.2, 4.75, 13.8], [0.0, 3.17, 13.8], [-11.2, 3.17, 16.04], [0.0, 1.58, 16.04], [-11.2, 0.0, 16.04], [0.0, 0.0, 18.28], [-11.2, 4.75, 18.28], [0.0, 3.17, 18.28], [-11.2, 3.17, 20.52], [0.0, 1.58, 20.52], [-11.2, 0.0, 20.52], [-0.01, 0.0, 22.76], [-11.21, 4.74, 22.72], [-0.01, 3.17, 22.76], [-11.2, 3.07, 24.87], [-0.01, 1.55, 25.0], [-11.2, 0.01, 24.92], [-13.34, 6.2, 27.29], [-11.2, 4.62, 26.88], [-13.37, 3.05, 27.43], [-1.12, 4.57, 39.11], [-12.89, 6.15, 39.19], [-12.89, 6.16, 36.79], [-1.12, 4.57, 36.83], [-1.12, 4.57, 34.46], [-12.89, 6.16, 34.46], [-12.89, 6.16, 32.09], [-1.12, 4.58, 32.08], [-1.19, 4.56, 29.83], [-12.92, 6.18, 29.57], [-11.21, 4.57, 39.11], [-9.53, 6.15, 39.19], [-9.53, 6.16, 36.79], [-11.21, 4.57, 36.83], [-11.2, 4.57, 34.46], [-9.52, 6.16, 34.46], [-9.52, 6.15, 32.09], [-11.21, 4.58, 32.01], [-11.2, 4.58, 29.71], [-9.49, 6.17, 29.57], [-7.85, 4.57, 39.11], [-6.16, 6.15, 39.19], [-6.16, 6.16, 36.79], [-7.85, 4.57, 36.83], [-7.84, 4.57, 34.46], [-6.16, 6.16, 34.46], [-6.15, 6.15, 32.16], [-7.85, 4.58, 32.09], [-7.78, 4.57, 29.84], [-6.12, 6.15, 29.48], [-4.48, 4.57, 39.11], [-2.8, 6.15, 39.19], [-2.8, 6.16, 36.79], [-4.49, 4.57, 36.83], [-4.48, 4.57, 34.46], [-2.8, 6.16, 34.46], [-2.81, 6.15, 32.16], [-4.48, 4.59, 32.09], [-4.49, 4.55, 29.8], [-2.85, 6.16, 29.46], [-1.12, 1.4, 39.11], [-12.89, 2.98, 39.19], [-12.89, 2.99, 36.79], [-1.12, 1.4, 36.83], [-1.12, 1.4, 34.46], [-12.89, 2.99, 34.46], [-12.89, 2.99, 32.1], [-1.12, 1.39, 32.07], [-1.19, 1.41, 29.83], [-12.91, 2.99, 29.72], [-11.21, 1.4, 39.11], [-9.53, 2.98, 39.19], [-9.53, 2.99, 36.79], [-11.21, 1.4, 36.83], [-11.2, 1.4, 34.46], [-9.52, 2.99, 34.46], [-9.52, 2.99, 32.1], [-11.21, 1.4, 32.0], [-11.21, 1.39, 29.77], [-9.5, 2.99, 29.72], [-7.85, 1.4, 39.11], [-6.16, 2.98, 39.19], [-6.16, 2.99, 36.79], [-7.85, 1.4, 36.83], [-7.84, 1.4, 34.46], [-6.16, 2.99, 34.46], [-6.16, 2.99, 32.15], [-7.85, 1.38, 32.07], [-7.78, 1.41, 29.83], [-6.17, 2.97, 29.89], [-4.48, 1.4, 39.11], [-2.8, 2.98, 39.19], [-2.8, 2.99, 36.79], [-4.49, 1.4, 36.83], [-4.48, 1.4, 34.46], [-2.8, 2.99, 34.46], [-2.81, 2.99, 32.15], [-4.49, 1.38, 32.12], [-4.49, 1.44, 29.87], [-2.8, 2.97, 29.88]], "relaxed_positions_A": [[-6.72, 3.08, 7.17], [-8.96, 1.5, 7.26], [-6.72, 6.24, 6.89], [-8.96, 6.32, 9.31], [-6.73, 4.74, 9.32], [-8.96, 3.18, 9.32], [-6.72, 3.17, 11.56], [-8.96, 1.58, 11.56], [-6.72, 0.0, 11.56], [-8.96, 0.0, 13.8], [-6.72, 4.75, 13.8], [-8.96, 3.17, 13.8], [-6.72, 3.17, 16.04], [-8.96, 1.58, 16.04], [-6.72, 0.0, 16.04], [-8.96, 0.0, 18.28], [-6.72, 4.75, 18.28], [-8.96, 3.17, 18.28], [-6.72, 3.17, 20.52], [-8.96, 1.58, 20.52], [-6.72, 0.0, 20.52], [-8.96, 6.34, 22.76], [-6.73, 4.75, 22.76], [-8.95, 3.17, 22.76], [-6.72, 3.16, 25.02], [-8.96, 1.54, 24.96], [-6.74, 6.33, 25.02], [-9.07, 6.21, 27.32], [-6.72, 4.76, 27.15], [-9.02, 3.06, 27.44], [-2.24, 3.08, 7.17], [-4.48, 1.5, 7.26], [-2.24, 6.24, 6.89], [-4.48, 6.32, 9.31], [-2.24, 4.74, 9.32], [-4.48, 3.18, 9.32], [-2.24, 3.17, 11.56], [-4.48, 1.58, 11.56], [-2.24, 0.0, 11.56], [-4.48, 0.0, 13.8], [-2.24, 4.75, 13.8], [-4.48, 3.17, 13.8], [-2.24, 3.17, 16.04], [-4.48, 1.58, 16.04], [-2.24, 0.0, 16.04], [-4.48, 0.0, 18.28], [-2.24, 4.75, 18.28], [-4.48, 3.17, 18.28], [-2.24, 3.17, 20.52], [-4.48, 1.58, 20.52], [-2.24, 0.0, 20.52], [-4.48, 6.31, 22.75], [-2.24, 4.75, 22.76], [-4.48, 3.16, 22.75], [-2.25, 3.16, 25.02], [-4.49, 1.52, 24.92], [-2.23, 6.33, 25.02], [-4.48, 6.28, 27.23], [-2.24, 4.77, 27.15], [-4.48, 3.04, 27.18], [-11.2, 3.08, 7.17], [-13.44, 1.5, 7.26], [-11.2, 6.24, 6.89], [-13.44, 6.32, 9.31], [-11.21, 4.74, 9.32], [-13.45, 3.18, 9.32], [-11.2, 3.17, 11.56], [0.0, 1.58, 11.56], [-11.2, 0.0, 11.56], [0.0, 0.0, 13.8], [-11.2, 4.75, 13.8], [0.0, 3.17, 13.8], [-11.2, 3.17, 16.04], [0.0, 1.58, 16.04], [-11.2, 0.0, 16.04], [0.0, 0.0, 18.28], [-11.2, 4.75, 18.28], [0.0, 3.17, 18.28], [-11.2, 3.17, 20.52], [0.0, 1.58, 20.52], [-11.2, 0.0, 20.52], [-0.01, -0.0, 22.76], [-11.21, 4.74, 22.72], [-0.02, 3.17, 22.76], [-11.21, 3.08, 24.9], [-0.0, 1.54, 24.96], [-11.21, 0.0, 24.94], [-13.34, 6.21, 27.32], [-11.2, 4.6, 26.9], [-13.39, 3.06, 27.44], [-1.12, 4.57, 39.16], [-12.88, 6.16, 39.25], [-12.88, 6.16, 36.85], [-1.12, 4.57, 36.89], [-1.12, 4.57, 34.52], [-12.88, 6.16, 34.52], [-12.89, 6.16, 32.15], [-1.12, 4.59, 32.12], [-1.17, 4.56, 29.87], [-12.92, 6.17, 29.59], [-11.2, 4.57, 39.16], [-9.52, 6.16, 39.25], [-9.52, 6.16, 36.85], [-11.2, 4.57, 36.89], [-11.2, 4.57, 34.52], [-9.52, 6.16, 34.52], [-9.52, 6.16, 32.15], [-11.2, 4.59, 32.06], [-11.2, 4.58, 29.75], [-9.48, 6.17, 29.59], [-7.84, 4.57, 39.16], [-6.16, 6.16, 39.25], [-6.16, 6.16, 36.85], [-7.84, 4.57, 36.89], [-7.84, 4.57, 34.52], [-6.16, 6.16, 34.52], [-6.14, 6.15, 32.22], [-7.84, 4.59, 32.12], [-7.79, 4.57, 29.87], [-6.11, 6.17, 29.48], [-4.48, 4.57, 39.16], [-2.8, 6.16, 39.25], [-2.8, 6.16, 36.85], [-4.48, 4.57, 36.89], [-4.48, 4.57, 34.52], [-2.8, 6.16, 34.52], [-2.81, 6.15, 32.22], [-4.48, 4.6, 32.13], [-4.48, 4.55, 29.84], [-2.84, 6.17, 29.48], [-1.12, 1.4, 39.16], [-12.88, 2.99, 39.25], [-12.88, 2.99, 36.85], [-1.12, 1.4, 36.89], [-1.12, 1.41, 34.52], [-12.88, 2.99, 34.52], [-12.88, 2.99, 32.15], [-1.11, 1.4, 32.11], [-1.18, 1.42, 29.86], [-12.9, 3.0, 29.78], [-11.2, 1.4, 39.16], [-9.52, 2.99, 39.25], [-9.52, 2.99, 36.85], [-11.2, 1.4, 36.89], [-11.2, 1.41, 34.52], [-9.52, 2.99, 34.52], [-9.52, 2.99, 32.15], [-11.2, 1.41, 32.04], [-11.2, 1.4, 29.8], [-9.5, 3.0, 29.77], [-7.84, 1.4, 39.16], [-6.16, 2.99, 39.25], [-6.16, 2.99, 36.85], [-7.84, 1.4, 36.89], [-7.84, 1.41, 34.52], [-6.16, 2.99, 34.52], [-6.16, 2.99, 32.19], [-7.84, 1.4, 32.11], [-7.78, 1.42, 29.86], [-6.17, 2.98, 29.93], [-4.48, 1.4, 39.16], [-2.8, 2.99, 39.25], [-2.8, 2.99, 36.85], [-4.48, 1.4, 36.89], [-4.48, 1.41, 34.52], [-2.8, 2.99, 34.52], [-2.8, 2.99, 32.19], [-4.48, 1.39, 32.15], [-4.48, 1.44, 29.89], [-2.79, 2.98, 29.93]], "largest_force_eV_per_A": 0.029}, "notes_on_the_results": {"known_limit": "Against measurements of liquid metals on crystals with a gap, this method's works of separation did worse than predicting no change. They are those of ideal, clean faces, and can be many times the measured ones, above all on diamond, SiC and nitrides. Our DFT code often warns that a k-mesh, which is shifted off Γ, lacks the crystal's symmetry. For 107 bulk crystals with that warning, the HSE06 gaps were within 0.1 eV of VASP's. Its effect on the slabs is untested. ", "warnings": ["Alone, the slab of ScPtSb has states deep in its gap, as a face that isn't fully reconstructed does. Its bare levels, the dipole and the work may therefore be far from a real surface's, and so may the line-up where the crystals hardly bond."]}, "run_times": ["structure search with the learned potential PET-MAD and D3 (170 atoms): 202 s on 16 vCPUs (AMD EPYC).", "r²SCAN+rVV10 potentials and edges of a bulk crystal in our DFT code (3 atoms): 5 s on 16 vCPUs (AMD EPYC).", "HSE06 band edges of a bulk crystal in our DFT code (3 atoms): 10 s on 16 vCPUs (AMD EPYC).", "r²SCAN+rVV10 relaxation of a slab in our DFT code, 3 runs (80 to 170 atoms): 63 to 912 s each on 16 vCPUs (AMD EPYC).", "r²SCAN+rVV10 single point of a slab in our DFT code (170 atoms): 526 s on 60 vCPUs (Intel Xeon).", "r²SCAN+rVV10 single point of a slab in our DFT code, 2 runs (80 to 90 atoms): 117 to 271 s each on 16 vCPUs (AMD EPYC)."]}